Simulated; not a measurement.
{"subject": "Diffusion of P in place of Ni, with one Ni vacancy, along the coincidence interface of NiAl(110) with Si-terminated 3C-SiC(111)", "series": ["Vacancies, alone or with a guest, diffusing along the coincidence interface of NiAl(110) with Si-terminated 3C-SiC(111), in which the moving element changes", "Diffusion of P in place of Ni, with one Ni vacancy, along interfaces of NiAl (CsCl type), in which the liner or cap changes"], "method": "Plane-wave PAW r²SCAN, at a cutoff of 480 eV, with no spin–orbit coupling, zero-point energy, tunnelling or entropy. The periodic cell has 232 sites and one defect, 8.1 Å from its images. Its size is fixed, as are the atoms at its second interface, 12.2 Å away through the NiAl and 10.3 Å on the other side. The perfect crystal's cell has 128 sites, and meshes that are about as dense. A learned potential proposed the defect's forms and the hops between them, some of several atoms at once, from 4.5 Å into the NiAl, where heights are negative, to 1.0 Å beyond the interface. The guest wasn't tried on the sites of the SiC or inside that, where it may lie lower. An optimiser of ours then relaxed on r²SCAN's forces the forms that might be lowest, and the forms and saddles of the lowest routes, aiming at 0.03 eV/Å, on 3 k-points and with a Gaussian smearing of 0.25 eV. Those runs had no spin. It passed by those of the host's hops that the potential, corrected by the case's DFT results, put about 0.3 eV or more under their route's top. For some lesser hop it found only a path that stays under the route's top, and no saddle. Hops in which atoms pass from site to site in a ring round the cell, or that take an antisite about half its width from the rest of the defect, were left out. Each relaxed hop was traced from end to end, in steps that move no atom by more than about 1 Å, so a short one may have no points but its ends and its top. No frequencies were calculated. Each energy is a single point on 22 k-points, with a search for lower electronic states, extrapolated from a smearing of 0.15 eV. There the program solves a few k-points and interpolates to the rest, and the search's trials take a coarser mesh. The other methods are such single points on r²SCAN's deciding structures, on 22 k-points, scaled to their own volume of NiAl: PBEsol (390 eV, lengths × 0.9993) and RPBE (390 eV, lengths × 1.0186). Lengths, charges and moments are r²SCAN's. A route is a chain of hops that carries P on without end, at least partly along the named direction, and its migration barrier is its highest point over that defect's lowest form. A guest and its vacancy or extra atom travel together, within about half the cell's width, so routes on which they part are left out. Of the host's atoms only Ni was sent from site to site, so forms and routes with antisites weren't sought, though any that turned up count. They could raise or lower the barrier. Each migration barrier counts from the lowest state in its own cell, so where the interface binds the mover it can have a higher one than the crystal and still carry more.", "known_errors": "In random cases without a gap, a second search, twice as hard and on another potential, changed the easiest direction's value by 0.03 eV on average (2% of the mean value), and by over 0.1 eV in 4 of 32, and the other direction's by 0.02 eV on average (1% of the mean value), and by over 0.1 eV in 3 of 32. In tests, mostly of metals' grain boundaries, a new search in a cell of about twice the area changed the easiest direction's value by 0.15 eV on average (8% of the mean value), and by over 0.1 eV in 7 of 12, and the other direction's by 0.13 eV on average (6% of the mean value), and by over 0.1 eV in 3 of 11. One ordered boundary or interface at 0 K isn't a real one, which is more disordered and has many routes. ", "lab_check": "This sort missed its lab check, of activation energies along wires' interfaces. Differences between liners or caps were off by 0.39 eV, or 128% of their measured size. Real liners and caps are often amorphous, and ours are crystals.", "clean_interface": {"method": "r²SCAN", "surface_cells_of_wire_and_partner": [10, 14], "angle_between_their_shortest_lattice_vectors_deg": 10.9, "wire_strain_percent": 0, "partner_principal_strains_percent": [1.4, -0.6], "wire_thickness_A": 12.2, "partner_thickness_A": 10.4, "wire_atoms_in_a_full_layer": 20, "wire_atoms_added_at_the_interface": 0, "wires_outer_layers": [{"atoms": 20, "spacing_from_the_partners_first_layer_A": 2.3}], "pairs_across_the_interface": {"Al-C": {"shortest_A": 3.08}, "Al-Si": {"shortest_A": 2.46, "within_2.78_A": {"pairs_per_nm2": 5.2, "mean_A": 2.58}}, "Ni-C": {"shortest_A": 2.21, "within_2.4_A": {"pairs_per_nm2": 0.9, "mean_A": 2.21}}, "Ni-Si": {"shortest_A": 2.33, "within_2.82_A": {"pairs_per_nm2": 11.2, "mean_A": 2.45}}}, "work_of_separation_J_m2": 3.04, "work_of_adhesion_against_a_perfect_face_J_m2": 3.04, "work_of_parting_one_layer_within_the_wire_J_m2": 3.46, "found_by": "learned potentials' searches over translations and the number of the wire's formula units, with the lowest forms relaxed in r²SCAN. The orientation and termination were chosen, and the interface was kept sharp."}, "doubts": ["Some of these results are doubtful; see the notes after them."], "in_the_perfect_crystal": [{"defect": "P in place of Ni, with one Ni vacancy", "searched": {"PET-MAD": {"starts": 20, "forms": 11, "paths": 55}, "r²SCAN": {"forms": 5, "paths": 3}}, "forms": [{"form": "A", "P": {"neighbours_A": {"Al": [2.49, 2.49, 2.5, 2.5, 2.59, 2.59, 2.6, 2.6], "Ni": [2.86, 2.87, 2.88, 2.89, 3.11]}, "next_atom_beyond_those_A": 3.97, "Voronoi_volume_A3": 12.9, "from_the_nearest_Ni_site_A": 0.13, "Bader_charge_e": -2.21}, "emptiest_Ni_site_before_it_was_emptied": {"neighbours_A": {"Al": [2.48, 2.48, 2.48, 2.48, 2.48, 2.48, 2.48, 2.48], "Ni": [2.86, 2.86, 2.86, 2.86, 2.86, 2.86]}, "next_atom_beyond_those_A": 4.05, "Voronoi_volume_A3": 11.7}, "nearest_atom_to_that_site_now_A": 2.43, "P_to_that_A": 2.73, "over_the_lowest_form_eV": {"r²SCAN": 0.0}}, {"form": "B", "P": {"neighbours_A": {"Al": [2.5, 2.5, 2.51, 2.51, 2.63, 2.64, 2.64, 2.8], "Ni": [2.57, 2.58, 2.59, 3.16, 3.17, 3.17]}, "next_atom_beyond_those_A": 3.78, "Voronoi_volume_A3": 12.6, "from_the_nearest_Ni_site_A": 0.36}, "emptiest_Ni_site_before_it_was_emptied": {"neighbours_A": {"Al": [2.48, 2.48, 2.48, 2.48, 2.48, 2.48, 2.48, 2.48], "Ni": [2.86, 2.86, 2.86, 2.86, 2.86, 2.86]}, "next_atom_beyond_those_A": 4.05, "Voronoi_volume_A3": 11.7}, "nearest_atom_to_that_site_now_A": 2.1, "P_to_that_A": 4.6, "over_the_lowest_form_eV": {"r²SCAN": 0.01}}, {"form": "C", "P": {"neighbours_A": {"Ni": [2.25, 2.34, 2.34, 2.36, 2.38, 2.38], "Al": [2.59, 2.72, 2.72, 2.86]}, "next_atom_beyond_those_A": 3.01, "Voronoi_volume_A3": 12.0, "from_the_nearest_Ni_site_A": 2.25, "Bader_charge_e": -0.83}, "antisites": ["Al on Ni, 4.0 Å from the empty site", "P on Al, 2.5 Å from the empty site"], "element_of_the_empty_site": "Ni", "emptiest_Ni_site_before_it_was_emptied": {"neighbours_A": {"Al": [2.48, 2.48, 2.48, 2.48, 2.48, 2.48, 2.48, 2.48], "Ni": [2.86, 2.86, 2.86, 2.86, 2.86, 2.86]}, "next_atom_beyond_those_A": 4.05, "Voronoi_volume_A3": 11.7}, "nearest_atom_to_that_site_now_A": 0.13, "P_to_that_A": 2.71, "host_atoms_well_off_their_sites": 1, "over_the_lowest_form_eV": {"r²SCAN": 0.39}}, {"form": "D", "P": {"neighbours_A": {"Ni": [2.23, 2.29, 2.32, 2.32, 2.33, 2.34]}, "next_atom_beyond_those_A": 2.67, "Voronoi_volume_A3": 11.9, "from_the_nearest_Ni_site_A": 2.23, "Bader_charge_e": -0.77}, "antisites": ["Al on Ni, 2.9 Å from the empty site", "P on Al, 2.5 Å from the empty site"], "element_of_the_empty_site": "Ni", "emptiest_Ni_site_before_it_was_emptied": {"neighbours_A": {"Al": [2.48, 2.48, 2.48, 2.48, 2.48, 2.48, 2.48, 2.48], "Ni": [2.86, 2.86, 2.86, 2.86, 2.86, 2.86]}, "next_atom_beyond_those_A": 4.05, "Voronoi_volume_A3": 11.7}, "nearest_atom_to_that_site_now_A": 0.08, "P_to_that_A": 2.73, "host_atoms_well_off_their_sites": 1, "over_the_lowest_form_eV": {"r²SCAN": 0.63}}], "main_hops": [{"hop": 1, "between_forms": ["A", "A"], "atoms_that_move_A": [["P", 2.6]], "P_at_the_top": {"neighbours_A": {"Al": [2.26, 2.26, 2.26, 2.27]}, "next_atom_beyond_those_A": 3.27, "Voronoi_volume_A3": 15.8, "Bader_charge_e": -2.0}, "top_over_its_two_ends_eV": {"r²SCAN": [1.76, 1.76]}, "top_over_the_lowest_form_eV": {"r²SCAN": 1.76}}, {"hop": 2, "between_forms": ["C", "D"], "atoms_that_move_A": [["Ni", 2.77]], "Ni_at_the_top": {"neighbours_A": {"P": [2.04], "Al": [2.28, 2.32, 2.57, 2.66], "Ni": [2.66, 2.75, 2.78]}, "next_atom_beyond_those_A": 3.1, "Voronoi_volume_A3": 14.5}, "top_over_its_two_ends_eV": {"r²SCAN": [1.59, 1.36]}, "top_over_the_lowest_form_eV": {"r²SCAN": 1.99}}], "lowest_route_in_any_direction": {"hops_in_a_repeat": 9, "repeat_A": 2.86, "highest_hop": 2, "migration_barrier_eV": {"r²SCAN": 1.99, "PBEsol": 1.95, "RPBE": 1.81}}}], "at_the_interface": [{"defect": "P in place of Ni, with one Ni vacancy", "searched": {"PET-MAD": {"starts": 278, "forms": 359, "paths": 631}, "r²SCAN": {"forms": 46, "paths": 31, "further_tops_looked_at": 29}}, "forms": [{"form": "A", "P": {"height_A": -0.95, "neighbours_A": {"Si": [2.27], "Ni": [2.35, 2.5], "Al": [2.42, 2.47, 2.6]}, "next_atom_beyond_those_A": 2.92, "Voronoi_volume_A3": 14.9, "from_the_nearest_Ni_site_A": 0.84}, "emptiest_Ni_site_before_it_was_emptied": {"height_A": -1.09, "neighbours_A": {"Al": [2.38, 2.41, 2.51, 2.53, 2.57, 2.59], "Si": [2.4], "Ni": [2.81, 2.88, 2.94]}, "next_atom_beyond_those_A": 3.02, "Voronoi_volume_A3": 13.1}, "nearest_atom_to_that_site_now_A": 1.64, "P_to_that_A": 4.02, "over_the_lowest_form_eV": {"r²SCAN": 0.0}}, {"form": "B", "P": {"height_A": -0.97, "neighbours_A": {"Si": [2.3], "Ni": [2.42, 2.54], "Al": [2.45, 2.52, 2.57, 2.8]}, "next_atom_beyond_those_A": 2.99, "Voronoi_volume_A3": 14.7, "from_the_nearest_Ni_site_A": 0.61}, "emptiest_Ni_site_before_it_was_emptied": {"height_A": -1.01, "neighbours_A": {"Al": [2.43, 2.45, 2.55, 2.55, 2.57, 2.63], "Si": [2.5, 2.88], "Ni": [2.83, 2.96, 3.03, 3.04], "C": [2.94]}, "next_atom_beyond_those_A": 3.29, "Voronoi_volume_A3": 13.4}, "nearest_atom_to_that_site_now_A": 1.89, "P_to_that_A": 4.31, "over_the_lowest_form_eV": {"r²SCAN": 0.01}}, {"form": "C", "P": {"height_A": -0.83, "neighbours_A": {"Si": [2.2], "Ni": [2.33], "Al": [2.39, 2.45, 2.49]}, "next_atom_beyond_those_A": 3.03, "Voronoi_volume_A3": 14.9, "from_the_nearest_Ni_site_A": 0.77, "Bader_charge_e": -1.96}, "emptiest_Ni_site_before_it_was_emptied": {"height_A": -0.95, "neighbours_A": {"Al": [2.43, 2.46, 2.47, 2.6, 2.61, 2.66], "Si": [2.59, 2.6], "Ni": [2.81, 2.81]}, "next_atom_beyond_those_A": 3.06, "Voronoi_volume_A3": 13.1}, "nearest_atom_to_that_site_now_A": 2.14, "P_to_that_A": 4.45, "over_the_lowest_form_eV": {"r²SCAN": 0.06}}, {"form": "D", "P": {"height_A": -0.82, "neighbours_A": {"Si": [2.19], "Al": [2.35, 2.36, 2.6], "Ni": [2.35]}, "next_atom_beyond_those_A": 2.94, "Voronoi_volume_A3": 14.6, "from_the_nearest_Ni_site_A": 0.7, "Bader_charge_e": -2.0}, "emptiest_Ni_site_before_it_was_emptied": {"height_A": -3.26, "neighbours_A": {"Al": [2.44, 2.44, 2.46, 2.47, 2.47, 2.47, 2.48, 2.51], "Ni": [2.78, 2.83, 2.86, 2.88, 2.9, 3.06]}, "next_atom_beyond_those_A": 3.94, "Voronoi_volume_A3": 11.6}, "nearest_atom_to_that_site_now_A": 2.19, "P_to_that_A": 3.84, "over_the_lowest_form_eV": {"r²SCAN": 0.69}}, {"form": "E", "P": {"height_A": -0.82, "neighbours_A": {"Ni": [2.34], "Al": [2.36], "Si": [2.38]}, "next_atom_beyond_those_A": 2.67, "Voronoi_volume_A3": 14.2, "from_the_nearest_Ni_site_A": 0.55, "Bader_charge_e": -1.65}, "emptiest_Ni_site_before_it_was_emptied": {"height_A": -1.22, "neighbours_A": {"Al": [2.39, 2.41, 2.43, 2.52, 2.58, 2.58], "Si": [2.39], "Ni": [2.8, 2.81, 2.84, 2.96]}, "next_atom_beyond_those_A": 3.31, "Voronoi_volume_A3": 12.9}, "nearest_atom_to_that_site_now_A": 2.08, "P_to_that_A": 4.75, "over_the_lowest_form_eV": {"r²SCAN": 1.07}}, {"form": "F", "P": {"height_A": -0.8, "neighbours_A": {"Si": [2.26], "Ni": [2.29], "Al": [2.3, 2.5, 2.63, 2.7]}, "next_atom_beyond_those_A": 2.94, "Voronoi_volume_A3": 14.1, "from_the_nearest_Ni_site_A": 0.77, "Bader_charge_e": -1.91}, "emptiest_Ni_site_before_it_was_emptied": {"height_A": -3.19, "neighbours_A": {"Al": [2.42, 2.46, 2.47, 2.48, 2.49, 2.49, 2.5, 2.5], "Ni": [2.81, 2.85, 2.86, 2.88, 2.91, 3.02]}, "next_atom_beyond_those_A": 4.0, "Voronoi_volume_A3": 11.8}, "nearest_atom_to_that_site_now_A": 1.94, "P_to_that_A": 3.63, "over_the_lowest_form_eV": {"r²SCAN": 1.2}}, {"form": "G", "P": {"height_A": -0.85, "neighbours_A": {"Ni": [2.16], "Al": [2.26, 2.37, 2.43], "Si": [2.29]}, "next_atom_beyond_those_A": 3.06, "Voronoi_volume_A3": 14.9, "from_the_nearest_Ni_site_A": 1.23, "Bader_charge_e": -1.98}, "emptiest_Ni_site_before_it_was_emptied": {"height_A": -3.19, "neighbours_A": {"Al": [2.42, 2.47, 2.47, 2.48, 2.49, 2.49, 2.5, 2.5], "Ni": [2.81, 2.83, 2.85, 2.88, 2.91, 3.04]}, "next_atom_beyond_those_A": 4.0, "Voronoi_volume_A3": 11.8}, "nearest_atom_to_that_site_now_A": 2.26, "P_to_that_A": 3.15, "host_atoms_well_off_their_sites": 1, "over_the_lowest_form_eV": {"r²SCAN": 1.38}}, {"form": "H", "P": {"height_A": -0.89, "neighbours_A": {"Al": [2.25, 2.38, 2.45], "Si": [2.3], "Ni": [2.43]}, "next_atom_beyond_those_A": 2.92, "Voronoi_volume_A3": 14.4, "from_the_nearest_Ni_site_A": 1.11, "Bader_charge_e": -2.16}, "emptiest_Ni_site_before_it_was_emptied": {"height_A": -3.3, "neighbours_A": {"Al": [2.42, 2.44, 2.44, 2.47, 2.47, 2.48, 2.49, 2.52], "Ni": [2.79, 2.79, 2.79, 2.84, 2.85]}, "next_atom_beyond_those_A": 3.58, "Voronoi_volume_A3": 11.6}, "nearest_atom_to_that_site_now_A": 2.27, "P_to_that_A": 3.05, "host_atoms_well_off_their_sites": 1, "over_the_lowest_form_eV": {"r²SCAN": 1.51}}, {"form": "I", "P": {"height_A": -2.78, "neighbours_A": {"Al": [2.38, 2.44, 2.55, 2.56, 2.6, 2.61, 2.78, 2.85], "Ni": [2.45, 2.71, 2.88]}, "next_atom_beyond_those_A": 3.07, "Voronoi_volume_A3": 12.8, "from_the_nearest_Ni_site_A": 0.41, "Bader_charge_e": -2.1}, "emptiest_Ni_site_before_it_was_emptied": {"height_A": -0.95, "neighbours_A": {"Al": [2.43, 2.46, 2.47, 2.6, 2.61, 2.66], "Si": [2.59, 2.6], "Ni": [2.81, 2.81]}, "next_atom_beyond_those_A": 3.06, "Voronoi_volume_A3": 13.1}, "nearest_atom_to_that_site_now_A": 2.17, "P_to_that_A": 3.89, "over_the_lowest_form_eV": {"r²SCAN": 1.67}}, {"form": "J", "P": {"height_A": -0.81, "neighbours_A": {"Ni": [2.18, 2.33], "Al": [2.28, 2.31], "Si": [2.28]}, "next_atom_beyond_those_A": 3.0, "Voronoi_volume_A3": 14.7, "from_the_nearest_Ni_site_A": 2.13}, "emptiest_Ni_site_before_it_was_emptied": {"height_A": -1.22, "neighbours_A": {"Al": [2.39, 2.41, 2.43, 2.52, 2.58, 2.58], "Si": [2.39], "Ni": [2.8, 2.81, 2.84, 2.96]}, "next_atom_beyond_those_A": 3.31, "Voronoi_volume_A3": 12.9}, "nearest_atom_to_that_site_now_A": 2.24, "P_to_that_A": 2.9, "host_atoms_well_off_their_sites": 2, "over_the_lowest_form_eV": {"r²SCAN": 1.91}}], "main_hops": [{"hop": 1, "between_forms": ["E", "J"], "atoms_that_move_A": [["P", 1.92], ["Al", 1.83], ["Ni", 1.62]], "P_at_the_top": {"height_A": -0.83, "neighbours_A": {"Al": [2.21, 2.22], "Si": [2.22], "Ni": [2.38, 2.66]}, "next_atom_beyond_those_A": 3.07, "Voronoi_volume_A3": 15.2, "Bader_charge_e": -1.9}, "top_over_its_two_ends_eV": {"r²SCAN": [1.62, 0.78]}, "top_over_the_lowest_form_eV": {"r²SCAN": 2.69}}, {"hop": 2, "between_forms": ["F", "I"], "atoms_that_move_A": [["P", 3.33], ["Al", 0.92]], "P_at_the_top": {"height_A": -1.77, "neighbours_A": {"Ni": [2.18, 2.44, 2.56], "Al": [2.22, 2.4, 2.42]}, "next_atom_beyond_those_A": 2.96, "Voronoi_volume_A3": 15.1, "Bader_charge_e": -1.56}, "top_over_its_two_ends_eV": {"r²SCAN": [1.51, 1.03]}, "top_over_the_lowest_form_eV": {"r²SCAN": 2.7}}, {"hop": 3, "between_forms": ["one that isn't listed", "one that isn't listed"], "atoms_that_move_A": [["Ni", 2.59], ["P", 0.99]], "P_at_the_top": {"height_A": -0.69, "neighbours_A": {"Ni": [2.12, 2.19], "Si": [2.26], "Al": [2.3, 2.38]}, "next_atom_beyond_those_A": 2.78, "Voronoi_volume_A3": 13.2}, "top_over_the_lowest_form_eV": {"r²SCAN": 2.9}}, {"hop": 4, "between_forms": ["D", "one that isn't listed"], "atoms_that_move_A": [["Ni", 2.97]], "Ni_at_the_top": {"height_A": -2.27, "neighbours_A": {"Al": [2.2, 2.27, 2.3, 2.4], "P": [2.24]}, "next_atom_beyond_those_A": 2.82, "Voronoi_volume_A3": 14.4}, "top_over_the_lowest_form_eV": {"r²SCAN": 2.96}}, {"hop": 5, "between_forms": ["C", "D"], "atoms_that_move_A": [["Ni", 3.03]], "Ni_at_the_top": {"height_A": -1.89, "neighbours_A": {"Al": [2.15, 2.19, 2.38, 2.47]}, "next_atom_beyond_those_A": 2.8, "Voronoi_volume_A3": 15.4, "Bader_charge_e": -1.68}, "top_over_its_two_ends_eV": {"r²SCAN": [2.98, 2.35]}, "top_over_the_lowest_form_eV": {"r²SCAN": 3.04}}, {"hop": 6, "between_forms": ["G", "H"], "atoms_that_move_A": [["Ni", 3.08]], "Ni_at_the_top": {"height_A": -2.56, "neighbours_A": {"P": [2.19], "Al": [2.24, 2.28, 2.3, 2.54]}, "next_atom_beyond_those_A": 3.0, "Voronoi_volume_A3": 14.9}, "top_over_its_two_ends_eV": {"r²SCAN": [1.82, 1.69]}, "top_over_the_lowest_form_eV": {"r²SCAN": 3.2}}], "lowest_route_along_[001]": {"highest_hop": 6, "migration_barrier_eV": {"r²SCAN": 3.2, "PBEsol": 3.0, "RPBE": 2.79}}, "lowest_route_along_[1-10]": {"highest_hop": 5, "migration_barrier_eV": {"r²SCAN": 3.04, "PBEsol": 2.92, "RPBE": 2.56}}}], "result": {"in the perfect crystal": {"migration_barrier_eV": {"r²SCAN": 1.99, "PBEsol": 1.95, "RPBE": 1.81}}, "along [001]": {"migration_barrier_eV": {"r²SCAN": 3.2, "PBEsol": 3.0, "RPBE": 2.79}}, "along [1-10]": {"migration_barrier_eV": {"r²SCAN": 3.04, "PBEsol": 2.92, "RPBE": 2.56}}, "segregation_energy_eV_negative_if_bound": {"r²SCAN": -1.84, "PBEsol": -1.52, "RPBE": -1.6}, "easiest_top_over_the_lowest_state_in_the_perfect_crystal_eV": {"r²SCAN": 1.2, "PBEsol": 1.41, "RPBE": 0.96}, "easiest_direction_less_the_perfect_crystal_eV": {"r²SCAN": 1.05, "PBEsol": 0.97, "RPBE": 0.74}, "agreement": "The methods agree on the sign. In r²SCAN, PBEsol and RPBE the migration barrier is higher along the interface. They span 0.31 eV, or 30% of the largest.", "with_the_segregation_energy_counted": {"about": "That difference plus the segregation energy is the change in the activation energy of the flux that this defect carries, while it's dilute and in equilibrium with the perfect crystal. A strongly bound one soon fills its sites, and then gains less. Another defect may carry more.", "easiest_direction_less_the_perfect_crystal_eV": {"r²SCAN": -0.78, "PBEsol": -0.55, "RPBE": -0.86}, "agreement": "The methods agree on the sign. In r²SCAN, PBEsol and RPBE that flux has a lower activation energy along the interface. They span 0.31 eV, or 36% of the largest."}, "log10_rates": {"about": "The common logarithm of (kT/h) exp(−E/kT), per second, with that migration barrier as E. The prefactor is assumed, and entropies and correlation are left out, so it may be off by a few powers of ten. It's for a defect that is already there.", "at_100_C": {"easiest direction": {"r²SCAN": -28.2, "PBEsol": -26.5, "RPBE": -21.7, "spread": 6.5}, "perfect crystal": {"r²SCAN": -14.0, "PBEsol": -13.4, "RPBE": -11.6, "spread": 2.4}}, "at_400_C": {"easiest direction": {"r²SCAN": -9.6, "PBEsol": -8.7, "RPBE": -6.0, "spread": 3.6}, "perfect crystal": {"r²SCAN": -1.8, "PBEsol": -1.5, "RPBE": -0.4, "spread": 1.4}}}}, "structures": {"of": "P in place of Ni, with one Ni vacancy, at the interface, relaxed in r²SCAN", "cell_A": [[0.0, 8.0993, 0.0], [-14.3177, 0.0, 0.0], [-0.8607, 0.5559, 22.5271]], "interface_at_z_A": 11.26, "symbols": "Al Al Al Al Al Al Al Al Al Al Si Si Si Si Si Si Si Si Si Si Si Si Si Si C C C C C C C C C C C C C C Ni Ni Ni Ni Ni Ni Ni Ni Ni Ni Al Al Al Al Al Al Al Al Al Al Al Al Al Al Al Al Al Al Al Al Al Al Al Al Al Al Al Al Al Al Al Al Al Al Al Al Al Al Al Al Al Al Al Al Al Al Al Al Al Al Si Si Si Si Si Si Si Si Si Si Si Si Si Si C C C C C C C C C C C C C C Si Si Si Si Si Si Si Si Si Si Si Si Si Si C C C C C C C C C C C C C C Si Si Si Si Si Si Si Si Si Si Si Si Si Si C C C C C C C C C C C C C C Ni Ni Ni Ni Ni Ni Ni Ni Ni Ni Ni Ni Ni Ni Ni Ni Ni Ni Ni Ni Ni Ni Ni Ni Ni Ni Ni Ni Ni Ni Ni Ni Ni Ni Ni Ni Ni Ni Ni Ni Ni Ni Ni Ni Ni Ni Ni Ni P", "lowest_form_A": [[3.6, -5.19, 22.38], [4.56, -1.76, 0.01], [6.37, -5.08, 22.5], [7.32, -1.6, 0.0], [9.15, -5.04, 22.47], [9.3, -0.97, 22.52], [12.08, -5.1, 22.45], [12.23, -1.12, 22.46], [0.71, -5.25, 22.44], [0.87, -1.23, 22.45], [12.34, -2.33, 19.96], [1.07, -2.9, 19.98], [4.13, -3.46, 20.0], [7.25, -4.01, 20.0], [10.3, -4.6, 19.94], [13.34, -5.19, 19.94], [2.07, -5.78, 19.99], [5.16, -6.37, 20.08], [8.26, -6.94, 20.05], [11.32, -7.52, 19.98], [0.05, 0.02, 19.97], [3.09, -0.55, 20.0], [6.19, -1.16, 19.96], [9.28, -1.75, 19.97], [-0.62, -3.47, 20.56], [2.45, -4.05, 20.63], [5.53, -4.59, 20.65], [8.61, -5.18, 20.53], [11.64, -5.78, 20.58], [0.36, -6.33, 20.63], [3.43, -6.91, 20.68], [6.54, -7.54, 20.73], [9.64, 0.0, 20.66], [12.68, -0.56, 20.57], [1.4, -1.14, 20.51], [4.49, -1.73, 20.64], [7.57, -2.28, 20.61], [10.65, -2.88, 20.56], [3.3, -7.8, 0.06], [3.07, -3.89, 0.06], [5.9, -7.74, 0.18], [5.03, -3.13, 22.41], [8.5, -7.68, 0.1], [8.68, -3.48, 0.05], [10.6, -7.08, 22.41], [11.54, -3.57, 0.05], [-0.55, -7.27, 22.4], [0.19, -3.8, 0.05], [4.48, -3.72, 1.98], [4.48, -7.76, 2.1], [7.28, -3.67, 1.99], [7.27, -7.71, 2.12], [10.13, -3.65, 1.99], [10.13, -7.69, 1.94], [13.03, -3.69, 1.95], [13.03, -7.73, 1.84], [1.61, -3.73, 1.97], [1.63, -7.78, 1.91], [4.42, -1.68, 4.04], [4.46, -5.73, 4.06], [7.3, -1.67, 4.04], [7.3, -5.72, 4.06], [10.17, -1.66, 3.99], [10.15, -5.72, 3.99], [13.06, -1.66, 3.93], [13.0, -5.73, 3.93], [1.59, -1.67, 3.97], [1.57, -5.73, 3.96], [4.43, -7.75, 6.11], [4.43, -3.7, 6.02], [7.29, -7.75, 6.14], [7.32, -3.72, 6.03], [10.2, -7.76, 5.98], [10.15, -3.72, 5.99], [13.04, -7.76, 5.91], [13.04, -3.71, 5.95], [1.53, -7.76, 5.98], [1.56, -3.7, 5.99], [4.34, -5.67, 8.0], [4.43, -1.69, 8.03], [7.35, -5.74, 8.15], [7.34, -1.65, 8.05], [10.24, -5.77, 8.11], [10.22, -1.72, 8.0], [12.99, -5.76, 8.04], [13.07, -1.7, 8.04], [1.49, -5.74, 8.01], [1.55, -1.69, 8.12], [4.42, -3.67, 10.03], [4.02, -8.34, 10.17], [7.35, -3.71, 10.07], [7.47, -7.84, 10.09], [10.24, -3.77, 10.0], [10.29, -7.83, 10.01], [12.96, -3.78, 9.99], [12.99, -7.77, 10.0], [1.5, -3.7, 10.01], [1.42, -7.79, 10.01], [3.14, -0.59, 12.5], [6.15, -1.22, 12.36], [9.19, -1.76, 12.32], [12.28, -2.31, 12.32], [1.04, -2.87, 12.4], [4.13, -3.48, 12.48], [7.19, -4.06, 12.49], [10.23, -4.67, 12.48], [13.39, -5.24, 12.37], [2.13, -5.81, 12.34], [5.17, -6.38, 12.57], [8.24, -6.93, 12.42], [11.3, -7.56, 12.48], [0.06, -0.1, 12.41], [4.48, -1.76, 13.13], [7.53, -2.32, 13.09], [10.58, -2.9, 13.01], [13.66, -3.48, 13.01], [2.41, -4.06, 13.05], [5.5, -4.64, 13.13], [8.55, -5.22, 13.13], [11.65, -5.8, 13.05], [0.42, -6.42, 13.01], [3.47, -6.94, 13.12], [6.53, -7.55, 13.05], [9.58, -0.02, 13.04], [12.66, -0.6, 13.05], [1.44, -1.18, 13.1], [1.42, -1.18, 14.98], [4.48, -1.75, 14.99], [7.54, -2.32, 14.96], [10.6, -2.9, 14.92], [13.67, -3.48, 14.92], [2.42, -4.06, 14.95], [5.5, -4.63, 15.01], [8.56, -5.22, 15.0], [11.64, -5.8, 14.95], [0.39, -6.39, 14.92], [3.45, -6.94, 14.99], [6.53, -7.54, 14.97], [9.59, -0.02, 14.94], [12.66, -0.6, 14.94], [2.78, -2.33, 15.6], [5.85, -2.89, 15.61], [8.91, -3.47, 15.58], [11.98, -4.05, 15.54], [0.72, -4.64, 15.55], [3.79, -5.2, 15.62], [6.86, -5.8, 15.62], [9.94, -6.38, 15.57], [13.0, -6.95, 15.55], [1.75, -7.53, 15.59], [4.83, 0.0, 15.61], [7.9, -0.58, 15.58], [10.96, -1.16, 15.55], [-0.29, -1.75, 15.56], [-0.29, -1.74, 17.46], [2.78, -2.32, 17.49], [5.85, -2.9, 17.49], [8.92, -3.47, 17.46], [11.98, -4.04, 17.43], [0.72, -4.63, 17.45], [3.8, -5.21, 17.51], [6.87, -5.79, 17.52], [9.94, -6.37, 17.47], [13.0, -6.94, 17.44], [1.75, -7.52, 17.48], [4.82, 0.01, 17.49], [7.9, -0.57, 17.47], [10.96, -1.16, 17.45], [1.08, -2.9, 18.08], [4.15, -3.46, 18.11], [7.22, -4.04, 18.1], [10.29, -4.62, 18.05], [13.34, -5.2, 18.05], [2.09, -5.78, 18.1], [5.16, -6.36, 18.16], [8.24, -6.95, 18.13], [11.3, -7.52, 18.08], [0.04, 0.02, 18.07], [3.13, -0.57, 18.11], [6.2, -1.14, 18.1], [9.26, -1.72, 18.08], [12.33, -2.31, 18.06], [3.05, -5.78, 1.97], [3.08, -1.72, 1.92], [5.85, -5.71, 1.98], [5.89, -1.66, 2.02], [8.67, -5.66, 1.94], [8.72, -1.6, 2.02], [11.53, -5.68, 1.88], [11.62, -1.64, 1.93], [0.13, -5.74, 1.92], [0.21, -1.69, 1.86], [3.02, -3.72, 3.99], [3.01, -7.72, 4.03], [5.87, -3.69, 3.98], [5.87, -7.76, 4.16], [8.72, -3.68, 3.98], [8.73, -7.76, 4.03], [11.6, -3.68, 3.98], [11.6, -7.76, 3.89], [0.15, -3.71, 3.95], [0.15, -7.73, 3.87], [2.97, -1.67, 6.06], [2.95, -5.73, 6.02], [5.88, -1.71, 6.02], [5.9, -5.74, 6.16], [8.74, -1.66, 6.04], [8.76, -5.76, 6.08], [11.62, -1.71, 5.98], [11.61, -5.72, 6.03], [0.14, -1.7, 6.01], [0.12, -5.72, 5.96], [2.92, -7.75, 8.02], [2.95, -3.73, 8.05], [5.73, -7.62, 8.38], [5.9, -3.62, 8.01], [8.83, -7.79, 8.04], [8.76, -3.75, 8.07], [11.65, -7.86, 7.92], [11.62, -3.69, 7.92], [0.1, -7.74, 7.98], [0.1, -3.73, 7.99], [2.77, -5.8, 10.05], [6.0, -1.66, 10.04], [8.9, -5.84, 10.2], [8.91, -1.73, 10.0], [11.6, -5.82, 10.85], [11.68, -1.8, 10.04], [0.02, -5.7, 10.04], [0.05, -1.68, 10.27], [5.07, -6.17, 10.32]], "top_of_the_easiest_route_A": [[3.6, -5.19, 22.38], [4.56, -1.76, 0.01], [6.37, -5.08, 22.5], [7.32, -1.6, 0.0], [9.15, -5.04, 22.47], [9.3, -0.97, 22.52], [12.08, -5.1, 22.45], [12.23, -1.12, 22.46], [0.71, -5.25, 22.44], [0.87, -1.23, 22.45], [12.34, -2.33, 19.96], [1.07, -2.9, 19.98], [4.13, -3.46, 20.0], [7.25, -4.01, 20.0], [10.3, -4.6, 19.94], [13.34, -5.19, 19.94], [2.07, -5.78, 19.99], [5.16, -6.37, 20.08], [8.26, -6.94, 20.05], [11.32, -7.52, 19.98], [0.05, 0.02, 19.97], [3.09, -0.55, 20.0], [6.19, -1.16, 19.96], [9.28, -1.75, 19.97], [-0.62, -3.47, 20.56], [2.45, -4.05, 20.63], [5.53, -4.59, 20.65], [8.61, -5.18, 20.53], [11.64, -5.78, 20.58], [0.36, -6.33, 20.63], [3.43, -6.91, 20.68], [6.54, -7.54, 20.73], [9.64, 0.0, 20.66], [12.68, -0.56, 20.57], [1.4, -1.14, 20.51], [4.49, -1.73, 20.64], [7.57, -2.28, 20.61], [10.65, -2.88, 20.56], [3.3, -7.8, 0.06], [3.07, -3.89, 0.06], [5.9, -7.74, 0.18], [5.03, -3.13, 22.41], [8.5, -7.68, 0.1], [8.68, -3.48, 0.05], [10.6, -7.08, 22.41], [11.54, -3.57, 0.05], [-0.55, -7.27, 22.4], [0.19, -3.8, 0.05], [4.48, -3.75, 1.99], [4.47, -7.79, 2.08], [7.27, -3.69, 1.99], [7.29, -7.73, 2.1], [10.14, -3.67, 1.98], [10.14, -7.7, 1.94], [13.03, -3.71, 1.95], [13.04, -7.75, 1.84], [1.62, -3.76, 1.98], [1.62, -7.8, 1.91], [4.44, -1.74, 4.01], [4.43, -5.77, 4.05], [7.3, -1.73, 4.04], [7.32, -5.76, 4.04], [10.18, -1.71, 3.98], [10.17, -5.77, 4.0], [13.06, -1.72, 3.92], [12.99, -5.78, 3.94], [1.6, -1.73, 3.93], [1.6, -5.78, 3.97], [4.45, -7.81, 5.98], [4.42, -3.78, 6.06], [7.34, -7.82, 6.02], [7.3, -3.8, 6.05], [10.22, -7.83, 5.98], [10.17, -3.8, 5.98], [13.06, -7.84, 5.97], [13.03, -3.79, 5.95], [1.52, -7.83, 5.98], [1.58, -3.78, 6.0], [4.41, -5.82, 8.09], [4.46, -1.78, 8.06], [7.36, -5.82, 8.09], [7.32, -1.8, 8.04], [10.24, -5.85, 8.17], [10.19, -1.8, 8.0], [13.03, -5.92, 8.03], [13.1, -1.81, 7.96], [1.45, -5.93, 8.05], [1.54, -1.67, 7.99], [4.36, -3.81, 10.09], [4.64, -7.83, 10.01], [7.32, -3.78, 10.04], [7.36, -7.88, 10.02], [10.18, -3.77, 10.0], [10.06, -7.9, 10.05], [12.88, -3.8, 9.98], [12.54, -7.57, 10.22], [1.3, -3.3, 10.03], [1.96, -7.75, 10.06], [3.11, -0.64, 12.41], [6.15, -1.2, 12.38], [9.17, -1.74, 12.33], [12.25, -2.29, 12.29], [1.06, -2.91, 12.45], [4.12, -3.47, 12.51], [7.16, -4.05, 12.5], [10.2, -4.61, 12.54], [13.36, -5.21, 12.39], [2.12, -5.78, 12.61], [5.19, -6.35, 12.37], [8.22, -6.9, 12.42], [11.25, -7.51, 12.52], [0.06, -0.0, 12.37], [4.47, -1.73, 13.11], [7.52, -2.3, 13.09], [10.57, -2.86, 13.04], [13.64, -3.45, 13.01], [2.42, -4.03, 13.16], [5.48, -4.64, 13.13], [8.53, -5.2, 13.14], [11.63, -5.76, 13.09], [0.39, -6.38, 13.07], [3.48, -6.96, 13.06], [6.52, -7.53, 13.04], [9.56, -0.0, 13.05], [12.66, -0.56, 13.01], [1.39, -1.16, 13.06], [1.4, -1.15, 14.95], [4.48, -1.73, 14.99], [7.53, -2.3, 14.97], [10.59, -2.88, 14.93], [13.66, -3.46, 14.92], [2.43, -4.04, 15.02], [5.49, -4.63, 15.0], [8.54, -5.2, 15.01], [11.62, -5.77, 14.98], [0.37, -6.37, 14.97], [3.47, -6.95, 14.97], [6.52, -7.52, 14.95], [9.57, -0.0, 14.95], [12.66, -0.57, 14.93], [2.77, -2.29, 15.61], [5.84, -2.88, 15.6], [8.9, -3.45, 15.58], [11.96, -4.03, 15.55], [0.71, -4.62, 15.57], [3.79, -5.21, 15.62], [6.85, -5.79, 15.62], [9.92, -6.36, 15.58], [12.99, -6.93, 15.56], [1.76, -7.51, 15.58], [4.83, 0.01, 15.6], [7.88, -0.57, 15.59], [10.95, -1.14, 15.55], [-0.3, -1.72, 15.56], [-0.29, -1.73, 17.46], [2.77, -2.3, 17.49], [5.84, -2.89, 17.48], [8.91, -3.46, 17.47], [11.97, -4.03, 17.44], [0.71, -4.62, 17.46], [3.8, -5.21, 17.51], [6.86, -5.79, 17.52], [9.93, -6.36, 17.48], [12.99, -6.94, 17.45], [1.75, -7.51, 17.47], [4.82, 0.02, 17.49], [7.89, -0.56, 17.48], [10.96, -1.15, 17.45], [1.08, -2.89, 18.08], [4.14, -3.46, 18.11], [7.21, -4.03, 18.1], [10.28, -4.61, 18.05], [13.33, -5.19, 18.06], [2.08, -5.77, 18.1], [5.16, -6.36, 18.17], [8.23, -6.94, 18.13], [11.29, -7.51, 18.08], [0.04, 0.03, 18.07], [3.13, -0.56, 18.11], [6.19, -1.14, 18.1], [9.26, -1.71, 18.08], [12.33, -2.3, 18.06], [3.05, -5.8, 1.97], [3.08, -1.73, 1.9], [5.85, -5.75, 1.98], [5.9, -1.67, 2.02], [8.67, -5.68, 1.94], [8.72, -1.62, 2.02], [11.54, -5.7, 1.88], [11.62, -1.66, 1.93], [0.14, -5.75, 1.93], [0.21, -1.71, 1.86], [3.02, -3.76, 4.02], [3.0, -7.8, 4.0], [5.87, -3.76, 4.02], [5.89, -7.79, 4.07], [8.73, -3.73, 3.99], [8.76, -7.81, 4.01], [11.6, -3.73, 3.96], [11.62, -7.82, 3.9], [0.16, -3.78, 3.97], [0.14, -7.78, 3.9], [2.99, -1.71, 6.01], [2.95, -5.82, 6.13], [5.87, -1.74, 6.05], [5.89, -5.82, 6.07], [8.75, -1.76, 6.02], [8.79, -5.83, 6.08], [11.63, -1.76, 5.98], [11.62, -5.82, 6.08], [0.16, -1.8, 5.92], [0.12, -5.78, 5.94], [3.07, -7.86, 7.9], [2.91, -3.72, 8.05], [5.91, -7.82, 7.97], [5.81, -3.84, 8.13], [8.79, -7.89, 7.99], [8.78, -3.82, 8.05], [11.62, -7.96, 8.0], [11.62, -3.77, 7.93], [-0.0, -8.43, 9.38], [0.11, -3.87, 7.99], [3.19, -1.6, 10.1], [5.89, -5.86, 10.07], [5.98, -1.7, 10.07], [8.72, -5.91, 10.23], [8.81, -1.79, 10.02], [11.37, -5.7, 10.94], [11.68, -1.77, 9.97], [-0.13, -5.73, 10.11], [2.25, -5.49, 10.43]]}, "notes_on_the_results": {"doubts": ["For P in place of Ni, with one Ni vacancy, at the interface: its route along [1-10] passes a form with an atom on another element's site, and such routes weren't sought systematically.", "For P in place of Ni, with one Ni vacancy, in the perfect crystal: its route in any direction passes a form with an atom on another element's site, and such routes weren't sought systematically."]}, "run_times": ["search for forms and paths on the learned potential PET-MAD (231 atoms): 12,373 s on 16 vCPUs (AMD EPYC).", "r²SCAN relaxations of forms, paths and saddles in the DFT code, 21 runs (231 atoms): 12 to 196 s each on one H100.", "force constants on the learned potential PET-MAD, from which DFT's optimiser starts, 17 runs (231 atoms): 65 to 629 s each on 8 vCPUs (AMD EPYC, Intel Xeon).", "search for forms and paths on the learned potential PET-MAD, 13 runs (127 to 231 atoms): 3 to 1,833 s each on 8 vCPUs (AMD EPYC, Intel Xeon).", "r²SCAN single point, with a search for lower electronic states, in the DFT code, 22 runs (127 to 231 atoms): 32 to 67 s each on one H100.", "PBEsol stresses of the perfect crystal, for its lattice, in the DFT code (2 atoms): 5 s on 16 vCPUs (AMD EPYC).", "PBEsol single point, with a search for lower electronic states, in the DFT code, 7 runs (127 to 231 atoms): 18 to 23 s each on one H100.", "RPBE stresses of the perfect crystal, for its lattice, in the DFT code (2 atoms): 7 s on 16 vCPUs (AMD EPYC).", "RPBE single point, with a search for lower electronic states, in the DFT code, 7 runs (127 to 231 atoms): 20 to 26 s each on one H100.", "r²SCAN single point, with a search for lower electronic states, in the DFT code, 2 runs (128 to 232 atoms): 32 to 51 s each on one H200.", "PBEsol single point, with a search for lower electronic states, in the DFT code, 2 runs (128 to 232 atoms): 17 to 26 s each on one H200.", "RPBE single point, with a search for lower electronic states, in the DFT code, 2 runs (128 to 232 atoms): 20 to 22 s each on one H200.", "r²SCAN relaxations of forms, paths and saddles in the DFT code, 7 runs (127 atoms): 178 to 525 s each on 8 vCPUs (AMD EPYC, Intel Xeon)."]}